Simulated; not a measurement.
{"series": "Diffusion of Ti in place of Si, with one Si vacancy, along grain boundaries of CoSi2 (fluorite)", "what_changes": "the boundary", "about": "These values are gathered from the members' own records, and the series may have further members that aren't given here. A pair of members is compared in the methods that have both. The methods disagree on it if two put it in opposite orders, each by more than any stated margin, and it's otherwise too close to tell if one is within that margin. Signs are counted likewise. A percentage is null where the mean size is within the margin. Agreement between methods doesn't show that they're right.", "quantities": [{"quantity": "migration barrier in the easiest direction, in eV", "methods_and_checks": ["r²SCAN forms and saddles in the DFT code, from a learned potential's search, with the other methods as single points on those structures, scaled to their own lattices. They're at 0 K, with one defect in a small periodic cell. Each migration barrier counts from the lowest state in its own cell, so a boundary that binds the mover can have a higher one than the crystal and still carry more. A migration barrier leaves out the cost of forming the defect. Antisites weren't sought beside a guest, while one of the host's own defects stands for any small group that was found with that atom less or more. Too few measurements could be compared to pass or fail our migration barriers in conducting compounds. The mean error of r²SCAN was 1.56 eV for 3 loosely measured activation energies of guests in films of TiN (205% of their size, with all of ours too high). Such measurements disagree widely, and a film may have open gaps between its grains. "], "members": [{"member": "Σ11 (113)[1-10] symmetric tilt boundary", "note": "At the boundary a lone Si vacancy's lowest form has antisites in r²SCAN. Those weren't sought systematically beside the guest, so the pair may be only metastable, and its values don't compare with that vacancy's.", "r²SCAN": 2.77, "PBEsol": 2.61, "RPBE": 2.47}, {"member": "Σ5 (310)[001] symmetric tilt boundary", "note": "At the boundary its lowest form is Si on Co and an empty site of Si, which in r²SCAN is 0.57 eV under the lowest listed one with no antisite. For Ti in place of Si, with one Si vacancy, at the boundary: its lowest form has an atom on another element's site, and might come apart. Such forms weren't sought systematically, so other cells may have one that was missed. In r²SCAN, at the relaxations' settings, it lies 0.11 eV under the lowest relaxed form with none, from which its barriers would be that much lower. For Ti in place of Si, with one Si vacancy, at the boundary: its route along [001] passes a form with an atom on another element's site, and such routes weren't sought systematically. At the boundary a lone Si vacancy's lowest form has antisites in r²SCAN. Those weren't sought systematically beside the guest, so the pair may be only metastable, and its values don't compare with that vacancy's.", "r²SCAN": 2.52, "PBEsol": 2.24, "RPBE": 2.07}], "agreement": {"margin": 0.05, "all methods": {"on_each_member's_sign": {"agree": 2, "disagree": 0}, "on_each_pair's_order": {"agree": 1, "disagree": 0}}, "PBEsol against r²SCAN": {"on_each_member's_sign": {"agree": 2, "disagree": 0}, "on_each_pair's_order": {"agree": 1, "disagree": 0}, "mean_difference": -0.22, "mean_absolute_difference_as_percent_of_the_mean_size": 8.3, "mean_absolute_difference_in_changes_between_members_as_percent_of_their_mean_size": 48.0}, "RPBE against r²SCAN": {"on_each_member's_sign": {"agree": 2, "disagree": 0}, "on_each_pair's_order": {"agree": 1, "disagree": 0}, "mean_difference": -0.375, "mean_absolute_difference_as_percent_of_the_mean_size": 14.2, "mean_absolute_difference_in_changes_between_members_as_percent_of_their_mean_size": 60.0}}}, {"quantity": "segregation energy of the lowest state, in eV (negative where it's bound)", "methods_and_checks": ["r²SCAN forms and saddles in the DFT code, from a learned potential's search, with the other methods as single points on those structures, scaled to their own lattices. They're at 0 K, with one defect in a small periodic cell. Each migration barrier counts from the lowest state in its own cell, so a boundary that binds the mover can have a higher one than the crystal and still carry more. A migration barrier leaves out the cost of forming the defect. Antisites weren't sought beside a guest, while one of the host's own defects stands for any small group that was found with that atom less or more. Too few measurements could be compared to pass or fail our migration barriers in conducting compounds. The mean error of r²SCAN was 1.56 eV for 3 loosely measured activation energies of guests in films of TiN (205% of their size, with all of ours too high). Such measurements disagree widely, and a film may have open gaps between its grains. "], "members": [{"member": "Σ11 (113)[1-10] symmetric tilt boundary", "note": "At the boundary a lone Si vacancy's lowest form has antisites in r²SCAN. Those weren't sought systematically beside the guest, so the pair may be only metastable, and its values don't compare with that vacancy's.", "r²SCAN": -2.96, "PBEsol": -2.89, "RPBE": -2.46}, {"member": "Σ5 (310)[001] symmetric tilt boundary", "note": "At the boundary its lowest form is Si on Co and an empty site of Si, which in r²SCAN is 0.57 eV under the lowest listed one with no antisite. For Ti in place of Si, with one Si vacancy, at the boundary: its lowest form has an atom on another element's site, and might come apart. Such forms weren't sought systematically, so other cells may have one that was missed. In r²SCAN, at the relaxations' settings, it lies 0.11 eV under the lowest relaxed form with none, from which its barriers would be that much lower. For Ti in place of Si, with one Si vacancy, at the boundary: its route along [001] passes a form with an atom on another element's site, and such routes weren't sought systematically. At the boundary a lone Si vacancy's lowest form has antisites in r²SCAN. Those weren't sought systematically beside the guest, so the pair may be only metastable, and its values don't compare with that vacancy's.", "r²SCAN": -2.63, "PBEsol": -2.42, "RPBE": -2.08}], "agreement": {"margin": 0.05, "all methods": {"on_each_member's_sign": {"agree": 2, "disagree": 0}, "on_each_pair's_order": {"agree": 1, "disagree": 0}}, "PBEsol against r²SCAN": {"on_each_member's_sign": {"agree": 2, "disagree": 0}, "on_each_pair's_order": {"agree": 1, "disagree": 0}, "mean_difference": 0.14, "mean_absolute_difference_as_percent_of_the_mean_size": 5.0, "mean_absolute_difference_in_changes_between_members_as_percent_of_their_mean_size": 42.4}, "RPBE against r²SCAN": {"on_each_member's_sign": {"agree": 2, "disagree": 0}, "on_each_pair's_order": {"agree": 1, "disagree": 0}, "mean_difference": 0.525, "mean_absolute_difference_as_percent_of_the_mean_size": 18.8, "mean_absolute_difference_in_changes_between_members_as_percent_of_their_mean_size": 15.2}}}, {"quantity": "migration barrier in the easiest direction less the perfect crystal's, in eV", "methods_and_checks": ["r²SCAN forms and saddles in the DFT code, from a learned potential's search, with the other methods as single points on those structures, scaled to their own lattices. They're at 0 K, with one defect in a small periodic cell. Each migration barrier counts from the lowest state in its own cell, so a boundary that binds the mover can have a higher one than the crystal and still carry more. A migration barrier leaves out the cost of forming the defect. Antisites weren't sought beside a guest, while one of the host's own defects stands for any small group that was found with that atom less or more. Too few measurements could be compared to pass or fail our migration barriers in conducting compounds. The mean error of r²SCAN was 1.56 eV for 3 loosely measured activation energies of guests in films of TiN (205% of their size, with all of ours too high). Such measurements disagree widely, and a film may have open gaps between its grains. "], "members": [{"member": "Σ11 (113)[1-10] symmetric tilt boundary", "note": "At the boundary a lone Si vacancy's lowest form has antisites in r²SCAN. Those weren't sought systematically beside the guest, so the pair may be only metastable, and its values don't compare with that vacancy's.", "r²SCAN": 0.63, "PBEsol": 0.65, "RPBE": 0.59}, {"member": "Σ5 (310)[001] symmetric tilt boundary", "note": "At the boundary its lowest form is Si on Co and an empty site of Si, which in r²SCAN is 0.57 eV under the lowest listed one with no antisite. For Ti in place of Si, with one Si vacancy, at the boundary: its lowest form has an atom on another element's site, and might come apart. Such forms weren't sought systematically, so other cells may have one that was missed. In r²SCAN, at the relaxations' settings, it lies 0.11 eV under the lowest relaxed form with none, from which its barriers would be that much lower. For Ti in place of Si, with one Si vacancy, at the boundary: its route along [001] passes a form with an atom on another element's site, and such routes weren't sought systematically. At the boundary a lone Si vacancy's lowest form has antisites in r²SCAN. Those weren't sought systematically beside the guest, so the pair may be only metastable, and its values don't compare with that vacancy's.", "r²SCAN": 0.39, "PBEsol": 0.28, "RPBE": 0.2}], "agreement": {"margin": 0.05, "all methods": {"on_each_member's_sign": {"agree": 2, "disagree": 0}, "on_each_pair's_order": {"agree": 1, "disagree": 0}}, "PBEsol against r²SCAN": {"on_each_member's_sign": {"agree": 2, "disagree": 0}, "on_each_pair's_order": {"agree": 1, "disagree": 0}, "mean_difference": -0.045, "mean_absolute_difference_as_percent_of_the_mean_size": 12.7, "mean_absolute_difference_in_changes_between_members_as_percent_of_their_mean_size": 54.2}, "RPBE against r²SCAN": {"on_each_member's_sign": {"agree": 2, "disagree": 0}, "on_each_pair's_order": {"agree": 1, "disagree": 0}, "mean_difference": -0.115, "mean_absolute_difference_as_percent_of_the_mean_size": 22.5, "mean_absolute_difference_in_changes_between_members_as_percent_of_their_mean_size": 62.5}}}, {"quantity": "activation energy of that mover's dilute flux in the easiest direction less the perfect crystal's, in eV (with the segregation energy counted)", "methods_and_checks": ["r²SCAN forms and saddles in the DFT code, from a learned potential's search, with the other methods as single points on those structures, scaled to their own lattices. They're at 0 K, with one defect in a small periodic cell. Each migration barrier counts from the lowest state in its own cell, so a boundary that binds the mover can have a higher one than the crystal and still carry more. A migration barrier leaves out the cost of forming the defect. Antisites weren't sought beside a guest, while one of the host's own defects stands for any small group that was found with that atom less or more. Too few measurements could be compared to pass or fail our migration barriers in conducting compounds. The mean error of r²SCAN was 1.56 eV for 3 loosely measured activation energies of guests in films of TiN (205% of their size, with all of ours too high). Such measurements disagree widely, and a film may have open gaps between its grains. "], "members": [{"member": "Σ11 (113)[1-10] symmetric tilt boundary", "note": "At the boundary a lone Si vacancy's lowest form has antisites in r²SCAN. Those weren't sought systematically beside the guest, so the pair may be only metastable, and its values don't compare with that vacancy's.", "r²SCAN": -2.33, "PBEsol": -2.24, "RPBE": -1.87}, {"member": "Σ5 (310)[001] symmetric tilt boundary", "note": "At the boundary its lowest form is Si on Co and an empty site of Si, which in r²SCAN is 0.57 eV under the lowest listed one with no antisite. For Ti in place of Si, with one Si vacancy, at the boundary: its lowest form has an atom on another element's site, and might come apart. Such forms weren't sought systematically, so other cells may have one that was missed. In r²SCAN, at the relaxations' settings, it lies 0.11 eV under the lowest relaxed form with none, from which its barriers would be that much lower. For Ti in place of Si, with one Si vacancy, at the boundary: its route along [001] passes a form with an atom on another element's site, and such routes weren't sought systematically. At the boundary a lone Si vacancy's lowest form has antisites in r²SCAN. Those weren't sought systematically beside the guest, so the pair may be only metastable, and its values don't compare with that vacancy's.", "r²SCAN": -2.24, "PBEsol": -2.14, "RPBE": -1.88}], "agreement": {"margin": 0.05, "all methods": {"on_each_member's_sign": {"agree": 2, "disagree": 0}, "on_each_pair's_order": {"agree": 0, "disagree": 0, "too_close_to_tell": 1}}, "PBEsol against r²SCAN": {"on_each_member's_sign": {"agree": 2, "disagree": 0}, "on_each_pair's_order": {"agree": 1, "disagree": 0}, "mean_difference": 0.095, "mean_absolute_difference_as_percent_of_the_mean_size": 4.2, "mean_absolute_difference_in_changes_between_members_as_percent_of_their_mean_size": 11.1}, "RPBE against r²SCAN": {"on_each_member's_sign": {"agree": 2, "disagree": 0}, "on_each_pair's_order": {"agree": 0, "disagree": 0, "too_close_to_tell": 1}, "mean_difference": 0.41, "mean_absolute_difference_as_percent_of_the_mean_size": 17.9, "mean_absolute_difference_in_changes_between_members_as_percent_of_their_mean_size": 111.1}}}]}